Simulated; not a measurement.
{"formula": "YAu2Si", "space_group": "Pnma", "property": "Bader charges", "method": {"name": "r²SCAN, with Bader's analysis of the density", "program": "our DFT code", "known_error": "In our tests on over 100 crystals, our DFT code's and VASP's mean charges of an element differed by 0.01 e in the median, and by about 0.3 e at most, in perchlorates, where our DFT code's match a calculation with all the electrons."}, "notes": ["Sites are numbered by element in the order of the structure's list, and are given only where an element's atoms differ by 0.05 e or more.", "A Bader charge is not an oxidation state: in a salt it's usually smaller, and in an alloy it also counts how the atoms share the space.", "Our own script averages the atoms' charges, and gives any maximum of the density on a bond between two like atoms of a non-metal or metalloid to those atoms.", "Electrons between the atoms, as in an electride, count as an atom's unless the density has a maximum there.", "The values leave out spin–orbit coupling."], "caution": "The crystal's structure or ground state is in some doubt; see the notes after the results.", "values": {"mean_charges_e": {"Y": 1.81, "Au": -1.0, "Si": 0.19}, "charges_of_unlike_sites_e": {"Au1": -1.05, "Au2": -0.95}, "mean_basin_volumes_Å3": {"Y": 14.7, "Au": 23.0, "Si": 15.3}}, "structure": {"cell": {"a": 6.782, "b": 4.393, "c": 10.214}, "sites": [["Y", "4c", 0.2352, 0.25, 0.1616], ["Au", "4c", 0.3041, 0.25, 0.4561], ["Au", "4c", 0.4585, 0.25, 0.877], ["Si", "4c", 0.0807, 0.25, 0.855]], "relaxed_in": "r²SCAN", "starting_structure": "a guess, made by putting other elements into another crystal's structure, and relaxing or resizing it with learned potentials"}, "ground_state": {"method": "r²SCAN", "program": "our DFT code", "energy_above_hull_meV_per_atom": 0, "magnetic_order": "none"}, "notes_on_the_results": {"notes": ["The remaining notes are on the crystal's structure and ground state.", "Learned potentials relaxed some other structures of this formula and put them higher, and DFT didn't calculate them, so one may still be lower."]}, "run_times": {"this_property": ["Our DFT code, r²SCAN single point with Bader charges (16 atoms, 288 k-points): 22 s on 16 vCPUs (Intel Xeon)."]}}